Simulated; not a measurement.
{"formula": "Ti13Si3", "space_group": "Pmm2", "property": "Bader charges", "method": {"name": "r²SCAN, with Bader's analysis of the density", "program": "our DFT code", "known_error": "In our tests on over 100 crystals, our DFT code's and VASP's mean charges of an element differed by 0.01 e in the median, and by about 0.3 e at most, in perchlorates, where our DFT code's match a calculation with all the electrons."}, "notes": ["Sites are numbered by element in the order of the structure's list, and are given only where an element's atoms differ by 0.05 e or more.", "A Bader charge is not an oxidation state: in a salt it's usually smaller, and in an alloy it also counts how the atoms share the space.", "Our own script averages the atoms' charges, and gives any maximum of the density on a bond between two like atoms of a non-metal or metalloid to those atoms.", "Electrons between the atoms, as in an electride, count as an atom's unless the density has a maximum there.", "The remaining notes are on the crystal's structure and ground state.", "r²SCAN can give a metal moments that are too large, or that the real one lacks, and can choose the wrong order."], "values": {"mean_charges_e": {"Ti": 0.45, "Si": -1.97}, "charges_of_unlike_sites_e": {"Ti1": -0.28, "Ti2": 0.71, "Ti3": 0.6, "Ti4": 0.62, "Ti5": 0.56, "Ti6": 0.56, "Ti7": 0.57, "Ti8": 0.19, "Ti9": 0.53, "Si1": -1.99, "Si2": -2.01, "Si3": -1.91}, "mean_basin_volumes_Å3": {"Ti": 14.3, "Si": 23.5}}, "structure": {"cell": {"a": 4.514, "b": 6, "c": 9.447}, "sites": [["Ti", "1a", 0, 0, 0], ["Ti", "1a", 0, 0, 0.4707], ["Ti", "1b", 0, 0.5, -0.0226], ["Ti", "1c", 0.5, 0, 0.1948], ["Ti", "1d", 0.5, 0.5, 0.679], ["Ti", "2g", 0, 0.2324, 0.7273], ["Ti", "2g", 0, 0.2787, 0.237], ["Ti", "2h", 0.5, 0.2347, 0.9222], ["Ti", "2h", 0.5, 0.274, 0.4269], ["Si", "1b", 0, 0.5, 0.4977], ["Si", "1c", 0.5, 0, 0.6595], ["Si", "1d", 0.5, 0.5, 0.1616]], "relaxed_in": "r²SCAN", "starting_structure": "a guess, made by putting other elements into another crystal's structure, and relaxing or resizing it with learned potentials"}, "ground_state": {"method": "r²SCAN", "program": "our DFT code", "energy_above_hull_meV_per_atom": 77, "magnetic_order": "ferrimagnetic", "kind_of_order_is_decided_in_this_method": false}, "run_times": {"this_property": ["Our DFT code, r²SCAN single point with Bader charges (16 atoms, 336 k-points, spin-polarised): 2.7 min on 16 vCPUs (AMD EPYC)."]}}